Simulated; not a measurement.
{"property": "segregation of a dopant, solute or vacancy to a planar fault", "host": "RuAl", "host_structure": "B2", "fault": "antiphase boundary on (1 1 0), with a shift of 1/2[1 -1 1]", "guest": "W on a site of Al", "series": ["Guests on sites of Al at the antiphase boundary on (1 1 0), with a shift of 1/2[1 -1 1] in B2 RuAl"], "definition": "A segregation energy is that of the cell with the guest at a site, less that with it at the reference, 11.6 Å from the fault's middle. A negative one means that the fault binds the guest. As the clean fault relaxed, its two sides moved 0.6 Å sideways from the ideal structure's.", "method": "r²SCAN, with plane waves and PAW, in a fixed periodic cell of 132 sites, in which the faults lie 23 Å apart and the guest 8.4 Å from its images. The learned potential PET-MAD, which knows no charge, relaxed 15 starts, with the guest or its neighbours pushed off each site. r²SCAN relaxed every atom, from each ideal site, keeping each start's symmetry. The plane waves faded out smoothly about a cutoff of 450 eV, with Gaussian smearing of 0.2 eV, and energies are taken to zero width. It was relaxed on 3×3×1 k-points, and its energy is on 9×8×2. The DFT code's search for lower electronic states ran on each final structure, on the coarser mesh, and included magnetic ones. PBEsol and RPBE repeated the main sites as single points on r²SCAN's structures, at 360 and 360 eV. The structures were scaled by 0.998 for PBEsol and 1.013 for RPBE, which brings the pure host to that functional's own volume. There is no spin–orbit coupling, and no vibration or temperature. Neighbours are listed out to 3.15 Å, or to 1.22 times the nearest one's distance if that is more.", "known_errors": "These segregation energies haven't been checked against measurements. Wider or longer cells, or denser k-meshes, moved the energies of ten substitutional solutes in nonmagnetic elemental metals by 0.005 eV (5%) on average, and at most by 0.02. Larger cells weren't tried in compounds. A search with three times the starts and no symmetry changed one of 13 cases drawn at random, none of them an interstitial, by over 0.01 eV. That was Ni in TiN, by 0.06, which can leave its site in several directions. A metal's expansion is an estimate, corrected by the finer mesh's stress and a guessed stiffness, and can differ by 0.05 Å from its relaxed structure's.", "segregation_energy_on_the_site_nearest_the_fault's_middle_eV": {"r2SCAN": 0.355, "PBEsol": 0.282, "RPBE": 0.299}, "agreement": "The methods agree on the sign. They span 0.073, or 23% of their mean size.", "lowest_site_near_the_fault": {"height_ang": -5.28, "segregation_energy_eV": {"r2SCAN": 0.018, "PBEsol": 0.021, "RPBE": 0.024}}, "sites": [{"height_ang": -1.13, "segregation_energy_eV": {"r2SCAN": 0.355, "PBEsol": 0.282, "RPBE": 0.299}, "r2SCAN": {"without_the_guest": {"neighbours_ang": "2 Ru at 2.525, 2 Ru at 2.578, 2 Ru at 2.598, 1 Ru at 2.761, 2 Al at 2.876, 1 Al at 2.922, 1 Al at 2.974, 2 Al at 2.983"}, "neighbours_ang": "2 Ru at 2.536, 2 Ru at 2.556, 2 Ru at 2.607, 1 Ru at 2.787, 1 Al at 2.859, 1 Al at 2.866, 1 Al at 2.978, 2 Al at 3.002, 1 Al at 3.039", "move_off_the_site_ang": 0.06, "bader_charge_e": 0.67, "segregation_on_the_coarser_mesh_eV": 0.393}}, {"height_ang": -3.19, "segregation_energy_eV": {"r2SCAN": 0.281, "PBEsol": 0.26, "RPBE": 0.25}, "r2SCAN": {"without_the_guest": {"neighbours_ang": "2 Ru at 2.574, 4 Ru at 2.583, 2 Ru at 2.670, 1 Al at 2.922, 1 Al at 2.965, 2 Al at 2.976, 2 Al at 2.983"}, "neighbours_ang": "2 Ru at 2.539, 4 Ru at 2.589, 1 Ru at 2.719, 1 Ru at 2.726, 2 Al at 2.968, 3 Al at 3.000, 1 Al at 3.028", "move_off_the_site_ang": 0.06, "segregation_on_the_coarser_mesh_eV": 0.311}}, {"height_ang": -5.28, "segregation_energy_eV": {"r2SCAN": 0.018, "PBEsol": 0.021, "RPBE": 0.024}, "r2SCAN": {"without_the_guest": {"neighbours_ang": "4 Ru at 2.583, 4 Ru at 2.588, 1 Al at 2.965, 2 Al at 2.979, 3 Al at 2.984"}, "neighbours_ang": "3 Ru at 2.584, 3 Ru at 2.589, 2 Ru at 2.620, 2 Al at 2.990, 2 Al at 2.996, 1 Al at 3.007, 1 Al at 3.014", "move_off_the_site_ang": 0.03, "segregation_on_the_coarser_mesh_eV": 0.013}}, {"height_ang": -9.5, "segregation_energy_eV": {"r2SCAN": -0.003}, "r2SCAN": {"without_the_guest": {"neighbours_ang": "8 Ru at 2.583, 4 Al at 2.983, 2 Al at 2.987"}, "neighbours_ang": "5 Ru at 2.592, 3 Ru at 2.597, 2 Al at 2.995, 4 Al at 3.005", "move_off_the_site_ang": 0.0, "segregation_on_the_coarser_mesh_eV": -0.007}}, {"height_ang": -11.61, "role": "the reference", "stands_at_eV": 0.0, "r2SCAN": {"without_the_guest": {"neighbours_ang": "8 Ru at 2.584, 6 Al at 2.982"}, "neighbours_ang": "6 Ru at 2.593, 2 Ru at 2.598, 2 Al at 2.994, 4 Al at 3.003", "move_off_the_site_ang": 0.0}}], "relaxation_volume_at_the_reference_from_the_cell's_pressure_r2SCAN_ang3": 3.4, "clean_fault_r2SCAN": {"energy_mJ_per_m2": 610, "expansion_along_the_normal_ang": 0.17, "volume_for_each_site_ang3": 13.37}, "perfect_crystal_r2SCAN": {"space_group": "Pm-3m (221)", "unstrained_cell_to_which_the_indices_refer": {"a_ang": 2.983, "b_ang": 2.983, "c_ang": 2.983, "alpha": 90.0, "beta": 90.0, "gamma": 90.0}, "bulk_modulus_at_fixed_shape_and_sites_GPa": 220}, "structures_r2SCAN": {"about": "The atoms are those nearest the guest, in Å from it, with z along the fault's normal.", "cell_ang": [[0.0, 8.438, 0.0], [-8.95, 0.0, 0.0], [-1.492, 0.559, 23.374]], "at_a_height_of_-1.13_ang": ["W 0.000 0.000 0.000", "Ru 1.481 -0.054 -2.057", "Ru -1.485 -0.054 -2.056", "Ru -1.503 2.065 0.094", "Ru 1.507 2.064 0.093", "Ru 1.492 -2.134 0.124", "Ru -1.493 -2.135 0.123", "Ru -0.007 -1.632 2.259", "Al 1.493 0.437 2.400", "Al -1.506 0.437 2.399", "Al -0.003 2.078 -2.132", "Al 3.002 -0.029 -0.018", "Al -3.002 -0.027 -0.017", "Al -0.002 -2.193 -2.104", "Ru -0.007 2.538 2.206", "Ru 2.981 -1.666 2.229", "Ru -2.996 -1.667 2.229", "Al 0.001 4.200 -0.020", "Al -0.001 -0.054 -4.209", "Al 3.002 2.054 -2.118", "Al -3.004 2.053 -2.117", "Al 2.989 -2.171 -2.103", "Al -2.992 -2.171 -2.104", "Ru -0.006 0.463 4.434", "Ru 2.970 2.565 2.206", "Ru -2.987 2.564 2.207", "Al 1.468 -3.775 2.377", "Al -1.484 -3.776 2.378"], "at_the_reference": ["W 0.000 0.000 0.000", "Ru 1.499 -2.115 -0.001", "Ru 1.498 2.115 0.001", "Ru -1.498 -2.115 -0.001", "Ru -1.499 2.115 0.001", "Ru -1.495 -0.001 2.120", "Ru 1.495 0.001 -2.120", "Ru 1.500 -0.002 2.121", "Ru -1.500 0.002 -2.121", "Al 2.994 -0.001 0.001", "Al -2.994 0.001 -0.001", "Al 0.002 -2.127 2.120", "Al -0.002 -2.125 -2.121", "Al 0.002 2.125 2.121", "Al -0.002 2.127 -2.120", "Al 0.000 4.219 0.000", "Al 2.990 2.115 -2.115", "Al -2.990 -2.115 2.115", "Al 2.992 -2.113 -2.115", "Al -2.992 2.113 2.115", "Al 2.994 -2.115 2.115", "Al 2.995 2.112 2.116", "Al -2.995 -2.112 -2.116", "Al -2.994 2.115 -2.115", "Al 0.002 0.000 4.235", "Al -0.002 0.000 -4.235"]}, "run_times": ["r²SCAN relaxation of the perfect crystal, in the DFT code (2 atoms): 15 s on 8 vCPUs (AMD EPYC).", "a search of a boundary's structures on the learned potential PET-MAD (22 atoms): 35 s on 16 vCPUs (Intel Xeon).", "r²SCAN relaxation of a fault, with single points of it and of the perfect crystal, in the DFT code (22 atoms): 581 s on 16 vCPUs (AMD EPYC).", "a search of a guest's sites and forms on the learned potential PET-MAD (132 atoms): 56 s on 16 vCPUs (AMD EPYC).", "r²SCAN runs of the wide cell without a guest, in the DFT code, 2 runs (132 atoms): 322 to 456 s each on 16 vCPUs (AMD EPYC).", "r²SCAN relaxation and single point of a guest at one site, in the DFT code, 5 runs (132 atoms): 969 to 1,501 s each on 16 vCPUs (AMD EPYC, Intel Xeon).", "PBEsol search for the perfect crystal's volume, in the DFT code (2 atoms): 6 s on 8 vCPUs (AMD EPYC).", "PBEsol single points on r²SCAN's structures, in the DFT code, 4 runs (132 atoms): 511 to 720 s each on 16 vCPUs (AMD EPYC, Intel Xeon).", "RPBE search for the perfect crystal's volume, in the DFT code (2 atoms): 9 s on 8 vCPUs (AMD EPYC).", "RPBE single points on r²SCAN's structures, in the DFT code, 4 runs (132 atoms): 524 to 1,050 s each on 16 vCPUs (AMD EPYC, Intel Xeon)."]}